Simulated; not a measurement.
{"series": "Thermal ALD from Co(iPr-dad)2 and Si2Cl6 and then H2", "what_changes": "the film or its face", "about": "These values are gathered from the members' own records, and the series may have further members that aren't given here. A pair of members is compared in the methods that have both. The methods disagree on it if two put it in opposite orders, each by more than any stated margin, and it's otherwise too close to tell if one is within that margin. Signs are counted likewise. A percentage is null where the mean size is within the margin. Agreement between methods doesn't show that they're right.", "quantities": [{"quantity": "the lowest temperature at which the film grows, limited or not, in K", "methods_and_checks": ["Our own mean-field simulations of thermal ALD on one face of the film, every 25 °C from 50 to 650 °C, with rate constants from plane-wave DFT: rev-vdW-DF2's structures and vibrations, and each functional's single points. Doses are 10 Pa of the precursor for 2 s and 100 Pa of each co-reactant for 10 s. optB88-vdW is close kin to rev-vdW-DF2, and RPBE has no dispersion, which can give a molecule a false barrier to landing. The model has only the film's own surface and buries free carbon only where a quantity says so, so it can miss the decomposition that ends a real window. It assumes that by-products never return, so that an uphill cycle can run, that a dose of Si or B limits itself, and that just one layer of a compound film can react in a cycle, and mixes freely. It also assumes that H and a co-reactant's own species don't crowd the precursor's, though in DFT's layers they do. Many windows rest on that, so a note gives rev-vdW-DF2's value with shared crowding where it differs. Each cycle has its own list of steps, whose choice can change a carbon-bearing precursor's growth hundreds of times, and decide whether there is any. A full layer can jam, since a step's products need their whole size in it, which can give a false lack of growth. Growth can be very sensitive to those sizes: making one residue 7% smaller cut one cycle's a hundredfold, and giving fragments that differ only in H their own sizes, in place of one, moved some onsets by over 200 K, in several functionals alike. Growth counts as the film's where it's near its composition, the precursor doesn't go on depositing with its residues, and no one foreign solid stays favoured, with over one atom a nm² of its foreign elements on the face, through all the doses (in unlimited growth, the precursor's) of the last cycle, or of most of the last ones where they swing. One usually is after some dose, so a real film may be impure. Growth doesn't count as self-limited where a longer dose of the precursor, or of a co-reactant with Al or Zn, was found to raise the deposit steeply, to several layers. All four functionals put every checked deposition from a halide, a carbonyl or RuO4 too far uphill, by about half of its enthalpy's mean size, so a lack of growth, or etching, may be false even where they agree. This model missed our pass mark against published processes (70% of each outcome right, and temperatures within 50 K, better than guessing their median and 75% in order). So did an earlier version, whose cases guided its changes. It ran at its own doses, on flat faces, and is fitted to no case, but wasn't built blind to any. Growth counted, self-limited or not, at any temperature that the paper tried, unless one foreign solid stayed favoured. The figures are rev-vdW-DF2's. Its new cases are too few for a pass. Of 6 processes that grew the metal, it grew it in 3, but all of those are just old cases with one more dose. In 6 that grew an oxide or a nitride, it grew no metal, but nothing else either. For 7 precursors, its temperatures of decomposition were a mean 219 K from the published ones (42% of the absolute temperature; +162 K with its sign), or 120 K (23%; +40 K) if their carbon can become graphite, against 85 K for guessing their median. Many of the published ones are only upper bounds, and one is disputed. On the old cases, which are no test of the changes, it grew the metal in 19 of the 24 that did (RPBE in 4, and rev-vdW-DF2 in 2 if every adsorbate crowds every other), and wrongly in 3 of the 11 that didn't. It was off by 78 K (16%; +58 K) in 18 lowest reported temperatures of growth, against 47 K for guessing, and by 267 K (50%; +255 K) in 8 of decomposition, or 126 K (24%; +37 K) with graphite, against 86 K. Temperatures outside 50 to 650 °C count as those ends, and without graphite 9 of the 15 precursors didn't decompose below 650 °C. Most of the processes that grew the metal burn the ligands of Ru, Rh or Ir, and none confirms the model's growth from a chloride, or of a silicide or an aluminide. The model also missed our pass mark on published processes for Co, Cu, Ni, Pt, W and four nitrides, with no silicide or aluminide among them. They were listed beforehand, but the model was then changed after runs on closely related cycles, and a few weren't calculated. In rev-vdW-DF2 it grew the metal in 13 of 15 that did (7 if every adsorbate crowds every other, and 4 in RPBE), though two of those were only a Cu precursor's own decomposition. The count stayed at 13 until more of nitrogen's steps were added, which made it 14, but that came after these results had been seen, so the gain is no test. It grew the metal in just 2 of 12 more that had been set aside as poorer tests. It grew a conducting nitride in 2 of 10 that did, and only from 450 °C. Of 28 that gave an oxide, another nitride or nothing, it wrongly grew the conductor in 11 (4 with that crowding), and nothing in 14. With O₂ or O₃ as the only co-reactant, all 12 processes of Co, Cu, Ni and W really gave oxides, but it gave the metal in 7. It was off by a mean 122 K (23% of the absolute temperature; +89 K with its sign) in 11 lowest reported temperatures of growth, most of all on the nitrides, against 79 K for guessing their median. In 11 temperatures of decomposition, many only bounds and none on Cu or Ni, it was off by 264 K (51%; +264 K), or 135 K (26%; +84 K) with graphite, against 66 K. Those figures count as 650 °C the 2 that didn't grow below that, and the 7 that didn't decompose (1 with graphite)."], "members": [{"member": "CoSi(100)", "note": "None up to 923 K in RPBE. With shared crowding, none. The cycles already deposit from 398 K in rev-vdW-DF2 (solid Si3N4), and only the favouring of that solid keeps this from counting. How much of it would form wasn't calculated. At 275 °C rev-vdW-DF2 favours solid C after Co(iPr-dad)2, by 0.93 eV an atom; and C after Si2Cl6, by 0.88 eV an atom. The model keeps such atoms on top, for another dose to remove, so a real film may be less pure, or that solid. At 275 to 325 °C in r²SCAN+rVV10 the deposit's ratio of Si to Co is over an eighth off 1, so some or all of it is another silicide or the metal, though it counts as CoSi. The precursor's carbon has no sink in the model's main runs, so any that stays shuts the face, and limits the growth by assumption. A lack of deposition by the precursor alone, or a window's upper end, is therefore no sign that it's stable. In the other limit, if its carbon can also become graphite with no barrier, which may be too easy, the precursor alone first goes on depositing at 275 °C in rev-vdW-DF2. Only bare C atoms and chains become graphite, so any other fragments can jam the face, and delay that by over 100 K. In rev-vdW-DF2 at 175 °C a dose converts or removes nearly all of the main solid in the one layer within reach, so with a deeper reach it might go on.", "rev-vdW-DF2": 498.0, "r²SCAN+rVV10": 548.0, "optB88-vdW": 473.0}, {"member": "CoSi₂(110)", "note": "None up to 923 K in rev-vdW-DF2, optB88-vdW and RPBE. The cycles already deposit from 698 K in rev-vdW-DF2 (solid C) and 698 K in r²SCAN+rVV10 (solid SiC), and only the favouring of that solid keeps this from counting. How much of it would form wasn't calculated. The precursor's carbon has no sink in the model's main runs, so any that stays shuts the face, and limits the growth by assumption. A lack of deposition by the precursor alone, or a window's upper end, is therefore no sign that it's stable. In the other limit, if its carbon can also become graphite with no barrier, which may be too easy, the precursor alone first goes on depositing at 500 °C in rev-vdW-DF2. Only bare C atoms and chains become graphite, so any other fragments can jam the face, and delay that by over 100 K.", "r²SCAN+rVV10": 773.0}, {"member": "CoSi₂(111)", "note": "None up to 923 K in rev-vdW-DF2, r²SCAN+rVV10, optB88-vdW and RPBE. Any metal from the precursor by itself grows at this compound face's rates, though it would soon cover the face, so such growth may be false. The precursor's carbon has no sink in the model's main runs, so any that stays shuts the face, and limits the growth by assumption. A lack of deposition by the precursor alone, or a window's upper end, is therefore no sign that it's stable. In the other limit, if its carbon can also become graphite with no barrier, which may be too easy, the precursor alone still stops up to 650 °C in rev-vdW-DF2. Other residues, or fragments that don't reach bare C, can still shut the face, so that is no sign of stability either. "}]}, {"quantity": "the lowest temperature at which one dose of the precursor by itself leaves a C atom a nm² in broken ligands, in K", "methods_and_checks": ["Our own mean-field simulations of thermal ALD on one face of the film, every 25 °C from 50 to 650 °C, with rate constants from plane-wave DFT: rev-vdW-DF2's structures and vibrations, and each functional's single points. Doses are 10 Pa of the precursor for 2 s and 100 Pa of each co-reactant for 10 s. optB88-vdW is close kin to rev-vdW-DF2, and RPBE has no dispersion, which can give a molecule a false barrier to landing. The model has only the film's own surface and buries free carbon only where a quantity says so, so it can miss the decomposition that ends a real window. It assumes that by-products never return, so that an uphill cycle can run, that a dose of Si or B limits itself, and that just one layer of a compound film can react in a cycle, and mixes freely. It also assumes that H and a co-reactant's own species don't crowd the precursor's, though in DFT's layers they do. Many windows rest on that, so a note gives rev-vdW-DF2's value with shared crowding where it differs. Each cycle has its own list of steps, whose choice can change a carbon-bearing precursor's growth hundreds of times, and decide whether there is any. A full layer can jam, since a step's products need their whole size in it, which can give a false lack of growth. Growth can be very sensitive to those sizes: making one residue 7% smaller cut one cycle's a hundredfold, and giving fragments that differ only in H their own sizes, in place of one, moved some onsets by over 200 K, in several functionals alike. Growth counts as the film's where it's near its composition, the precursor doesn't go on depositing with its residues, and no one foreign solid stays favoured, with over one atom a nm² of its foreign elements on the face, through all the doses (in unlimited growth, the precursor's) of the last cycle, or of most of the last ones where they swing. One usually is after some dose, so a real film may be impure. Growth doesn't count as self-limited where a longer dose of the precursor, or of a co-reactant with Al or Zn, was found to raise the deposit steeply, to several layers. All four functionals put every checked deposition from a halide, a carbonyl or RuO4 too far uphill, by about half of its enthalpy's mean size, so a lack of growth, or etching, may be false even where they agree. This model missed our pass mark against published processes (70% of each outcome right, and temperatures within 50 K, better than guessing their median and 75% in order). So did an earlier version, whose cases guided its changes. It ran at its own doses, on flat faces, and is fitted to no case, but wasn't built blind to any. Growth counted, self-limited or not, at any temperature that the paper tried, unless one foreign solid stayed favoured. The figures are rev-vdW-DF2's. Its new cases are too few for a pass. Of 6 processes that grew the metal, it grew it in 3, but all of those are just old cases with one more dose. In 6 that grew an oxide or a nitride, it grew no metal, but nothing else either. For 7 precursors, its temperatures of decomposition were a mean 219 K from the published ones (42% of the absolute temperature; +162 K with its sign), or 120 K (23%; +40 K) if their carbon can become graphite, against 85 K for guessing their median. Many of the published ones are only upper bounds, and one is disputed. On the old cases, which are no test of the changes, it grew the metal in 19 of the 24 that did (RPBE in 4, and rev-vdW-DF2 in 2 if every adsorbate crowds every other), and wrongly in 3 of the 11 that didn't. It was off by 78 K (16%; +58 K) in 18 lowest reported temperatures of growth, against 47 K for guessing, and by 267 K (50%; +255 K) in 8 of decomposition, or 126 K (24%; +37 K) with graphite, against 86 K. Temperatures outside 50 to 650 °C count as those ends, and without graphite 9 of the 15 precursors didn't decompose below 650 °C. Most of the processes that grew the metal burn the ligands of Ru, Rh or Ir, and none confirms the model's growth from a chloride, or of a silicide or an aluminide. The model also missed our pass mark on published processes for Co, Cu, Ni, Pt, W and four nitrides, with no silicide or aluminide among them. They were listed beforehand, but the model was then changed after runs on closely related cycles, and a few weren't calculated. In rev-vdW-DF2 it grew the metal in 13 of 15 that did (7 if every adsorbate crowds every other, and 4 in RPBE), though two of those were only a Cu precursor's own decomposition. The count stayed at 13 until more of nitrogen's steps were added, which made it 14, but that came after these results had been seen, so the gain is no test. It grew the metal in just 2 of 12 more that had been set aside as poorer tests. It grew a conducting nitride in 2 of 10 that did, and only from 450 °C. Of 28 that gave an oxide, another nitride or nothing, it wrongly grew the conductor in 11 (4 with that crowding), and nothing in 14. With O₂ or O₃ as the only co-reactant, all 12 processes of Co, Cu, Ni and W really gave oxides, but it gave the metal in 7. It was off by a mean 122 K (23% of the absolute temperature; +89 K with its sign) in 11 lowest reported temperatures of growth, most of all on the nitrides, against 79 K for guessing their median. In 11 temperatures of decomposition, many only bounds and none on Cu or Ni, it was off by 264 K (51%; +264 K), or 135 K (26%; +84 K) with graphite, against 66 K. Those figures count as 650 °C the 2 that didn't grow below that, and the 7 that didn't decompose (1 with graphite)."], "members": [{"member": "CoSi(100)", "note": "None up to 923 K in RPBE. Perhaps lower in rev-vdW-DF2, r²SCAN+rVV10 and optB88-vdW. The precursor's carbon has no sink in the model's main runs, so any that stays shuts the face, and limits the growth by assumption. A lack of deposition by the precursor alone, or a window's upper end, is therefore no sign that it's stable. In the other limit, if its carbon can also become graphite with no barrier, which may be too easy, the precursor alone first goes on depositing at 275 °C in rev-vdW-DF2. Only bare C atoms and chains become graphite, so any other fragments can jam the face, and delay that by over 100 K.", "rev-vdW-DF2": 323.0, "r²SCAN+rVV10": 323.0, "optB88-vdW": 323.0}, {"member": "CoSi₂(110)", "note": "None up to 923 K in RPBE. Perhaps lower in rev-vdW-DF2, r²SCAN+rVV10 and optB88-vdW. The precursor's carbon has no sink in the model's main runs, so any that stays shuts the face, and limits the growth by assumption. A lack of deposition by the precursor alone, or a window's upper end, is therefore no sign that it's stable. In the other limit, if its carbon can also become graphite with no barrier, which may be too easy, the precursor alone first goes on depositing at 500 °C in rev-vdW-DF2. Only bare C atoms and chains become graphite, so any other fragments can jam the face, and delay that by over 100 K.", "rev-vdW-DF2": 323.0, "r²SCAN+rVV10": 323.0, "optB88-vdW": 323.0}, {"member": "CoSi₂(111)", "note": "None up to 923 K in RPBE. Perhaps lower in rev-vdW-DF2, r²SCAN+rVV10 and optB88-vdW. Any metal from the precursor by itself grows at this compound face's rates, though it would soon cover the face, so such growth may be false. The precursor's carbon has no sink in the model's main runs, so any that stays shuts the face, and limits the growth by assumption. A lack of deposition by the precursor alone, or a window's upper end, is therefore no sign that it's stable. In the other limit, if its carbon can also become graphite with no barrier, which may be too easy, the precursor alone still stops up to 650 °C in rev-vdW-DF2. Other residues, or fragments that don't reach bare C, can still shut the face, so that is no sign of stability either.", "rev-vdW-DF2": 323.0, "r²SCAN+rVV10": 323.0, "optB88-vdW": 323.0}], "agreement": {"margin": 25.0, "all methods": {"on_each_member's_sign": {"agree": 3, "disagree": 0}, "on_each_pair's_order": {"agree": 0, "disagree": 0, "too_close_to_tell": 3}}, "r²SCAN+rVV10 against rev-vdW-DF2": {"on_each_member's_sign": {"agree": 3, "disagree": 0}, "on_each_pair's_order": {"agree": 0, "disagree": 0, "too_close_to_tell": 3}, "mean_difference": 0.0, "mean_absolute_difference_as_percent_of_the_mean_size": 0.0, "mean_absolute_difference_in_changes_between_members_as_percent_of_their_mean_size": null}, "optB88-vdW against rev-vdW-DF2": {"on_each_member's_sign": {"agree": 3, "disagree": 0}, "on_each_pair's_order": {"agree": 0, "disagree": 0, "too_close_to_tell": 3}, "mean_difference": 0.0, "mean_absolute_difference_as_percent_of_the_mean_size": 0.0, "mean_absolute_difference_in_changes_between_members_as_percent_of_their_mean_size": null}}}, {"quantity": "the lowest temperature at which the precursor by itself goes on depositing if its carbon can also become graphite with no barrier, in K", "methods_and_checks": ["Our own mean-field simulations of thermal ALD on one face of the film, every 25 °C from 50 to 650 °C, with rate constants from plane-wave DFT: rev-vdW-DF2's structures and vibrations, and each functional's single points. Doses are 10 Pa of the precursor for 2 s and 100 Pa of each co-reactant for 10 s. optB88-vdW is close kin to rev-vdW-DF2, and RPBE has no dispersion, which can give a molecule a false barrier to landing. The model has only the film's own surface and buries free carbon only where a quantity says so, so it can miss the decomposition that ends a real window. It assumes that by-products never return, so that an uphill cycle can run, that a dose of Si or B limits itself, and that just one layer of a compound film can react in a cycle, and mixes freely. It also assumes that H and a co-reactant's own species don't crowd the precursor's, though in DFT's layers they do. Many windows rest on that, so a note gives rev-vdW-DF2's value with shared crowding where it differs. Each cycle has its own list of steps, whose choice can change a carbon-bearing precursor's growth hundreds of times, and decide whether there is any. A full layer can jam, since a step's products need their whole size in it, which can give a false lack of growth. Growth can be very sensitive to those sizes: making one residue 7% smaller cut one cycle's a hundredfold, and giving fragments that differ only in H their own sizes, in place of one, moved some onsets by over 200 K, in several functionals alike. Growth counts as the film's where it's near its composition, the precursor doesn't go on depositing with its residues, and no one foreign solid stays favoured, with over one atom a nm² of its foreign elements on the face, through all the doses (in unlimited growth, the precursor's) of the last cycle, or of most of the last ones where they swing. One usually is after some dose, so a real film may be impure. Growth doesn't count as self-limited where a longer dose of the precursor, or of a co-reactant with Al or Zn, was found to raise the deposit steeply, to several layers. All four functionals put every checked deposition from a halide, a carbonyl or RuO4 too far uphill, by about half of its enthalpy's mean size, so a lack of growth, or etching, may be false even where they agree. This model missed our pass mark against published processes (70% of each outcome right, and temperatures within 50 K, better than guessing their median and 75% in order). So did an earlier version, whose cases guided its changes. It ran at its own doses, on flat faces, and is fitted to no case, but wasn't built blind to any. Growth counted, self-limited or not, at any temperature that the paper tried, unless one foreign solid stayed favoured. The figures are rev-vdW-DF2's. Its new cases are too few for a pass. Of 6 processes that grew the metal, it grew it in 3, but all of those are just old cases with one more dose. In 6 that grew an oxide or a nitride, it grew no metal, but nothing else either. For 7 precursors, its temperatures of decomposition were a mean 219 K from the published ones (42% of the absolute temperature; +162 K with its sign), or 120 K (23%; +40 K) if their carbon can become graphite, against 85 K for guessing their median. Many of the published ones are only upper bounds, and one is disputed. On the old cases, which are no test of the changes, it grew the metal in 19 of the 24 that did (RPBE in 4, and rev-vdW-DF2 in 2 if every adsorbate crowds every other), and wrongly in 3 of the 11 that didn't. It was off by 78 K (16%; +58 K) in 18 lowest reported temperatures of growth, against 47 K for guessing, and by 267 K (50%; +255 K) in 8 of decomposition, or 126 K (24%; +37 K) with graphite, against 86 K. Temperatures outside 50 to 650 °C count as those ends, and without graphite 9 of the 15 precursors didn't decompose below 650 °C. Most of the processes that grew the metal burn the ligands of Ru, Rh or Ir, and none confirms the model's growth from a chloride, or of a silicide or an aluminide. The model also missed our pass mark on published processes for Co, Cu, Ni, Pt, W and four nitrides, with no silicide or aluminide among them. They were listed beforehand, but the model was then changed after runs on closely related cycles, and a few weren't calculated. In rev-vdW-DF2 it grew the metal in 13 of 15 that did (7 if every adsorbate crowds every other, and 4 in RPBE), though two of those were only a Cu precursor's own decomposition. The count stayed at 13 until more of nitrogen's steps were added, which made it 14, but that came after these results had been seen, so the gain is no test. It grew the metal in just 2 of 12 more that had been set aside as poorer tests. It grew a conducting nitride in 2 of 10 that did, and only from 450 °C. Of 28 that gave an oxide, another nitride or nothing, it wrongly grew the conductor in 11 (4 with that crowding), and nothing in 14. With O₂ or O₃ as the only co-reactant, all 12 processes of Co, Cu, Ni and W really gave oxides, but it gave the metal in 7. It was off by a mean 122 K (23% of the absolute temperature; +89 K with its sign) in 11 lowest reported temperatures of growth, most of all on the nitrides, against 79 K for guessing their median. In 11 temperatures of decomposition, many only bounds and none on Cu or Ni, it was off by 264 K (51%; +264 K), or 135 K (26%; +84 K) with graphite, against 66 K. Those figures count as 650 °C the 2 that didn't grow below that, and the 7 that didn't decompose (1 with graphite)."], "members": [{"member": "CoSi(100)", "note": "No temperature can be given in RPBE. The precursor's carbon has no sink in the model's main runs, so any that stays shuts the face, and limits the growth by assumption. A lack of deposition by the precursor alone, or a window's upper end, is therefore no sign that it's stable. In the other limit, if its carbon can also become graphite with no barrier, which may be too easy, the precursor alone first goes on depositing at 275 °C in rev-vdW-DF2. Only bare C atoms and chains become graphite, so any other fragments can jam the face, and delay that by over 100 K.", "rev-vdW-DF2": 548.0, "r²SCAN+rVV10": 573.0, "optB88-vdW": 573.0}, {"member": "CoSi₂(110)", "note": "No temperature can be given in RPBE. With shared crowding, none. The precursor's carbon has no sink in the model's main runs, so any that stays shuts the face, and limits the growth by assumption. A lack of deposition by the precursor alone, or a window's upper end, is therefore no sign that it's stable. In the other limit, if its carbon can also become graphite with no barrier, which may be too easy, the precursor alone first goes on depositing at 500 °C in rev-vdW-DF2. Only bare C atoms and chains become graphite, so any other fragments can jam the face, and delay that by over 100 K.", "rev-vdW-DF2": 773.0, "r²SCAN+rVV10": 848.0, "optB88-vdW": 773.0}, {"member": "CoSi₂(111)", "note": "No temperature can be given in rev-vdW-DF2, r²SCAN+rVV10 and RPBE. Any metal from the precursor by itself grows at this compound face's rates, though it would soon cover the face, so such growth may be false. The precursor's carbon has no sink in the model's main runs, so any that stays shuts the face, and limits the growth by assumption. A lack of deposition by the precursor alone, or a window's upper end, is therefore no sign that it's stable. In the other limit, if its carbon can also become graphite with no barrier, which may be too easy, the precursor alone still stops up to 650 °C in rev-vdW-DF2. Other residues, or fragments that don't reach bare C, can still shut the face, so that is no sign of stability either.", "optB88-vdW": 873.0}], "agreement": {"margin": 25.0, "all methods": {"on_each_member's_sign": {"agree": 2, "disagree": 0}, "on_each_pair's_order": {"agree": 1, "disagree": 0}}, "rev-vdW-DF2 against optB88-vdW": {"on_each_member's_sign": {"agree": 2, "disagree": 0}, "on_each_pair's_order": {"agree": 1, "disagree": 0}, "mean_difference": -12.5, "mean_absolute_difference_as_percent_of_the_mean_size": 1.9, "mean_absolute_difference_in_changes_between_members_as_percent_of_their_mean_size": 12.5}, "r²SCAN+rVV10 against optB88-vdW": {"on_each_member's_sign": {"agree": 2, "disagree": 0}, "on_each_pair's_order": {"agree": 1, "disagree": 0}, "mean_difference": 37.5, "mean_absolute_difference_as_percent_of_the_mean_size": 5.6, "mean_absolute_difference_in_changes_between_members_as_percent_of_their_mean_size": 37.5}}}, {"quantity": "the width of the film's window of self-limited growth up to 400 °C, in K (25 for each temperature in it)", "methods_and_checks": ["Our own mean-field simulations of thermal ALD on one face of the film, every 25 °C from 50 to 650 °C, with rate constants from plane-wave DFT: rev-vdW-DF2's structures and vibrations, and each functional's single points. Doses are 10 Pa of the precursor for 2 s and 100 Pa of each co-reactant for 10 s. optB88-vdW is close kin to rev-vdW-DF2, and RPBE has no dispersion, which can give a molecule a false barrier to landing. The model has only the film's own surface and buries free carbon only where a quantity says so, so it can miss the decomposition that ends a real window. It assumes that by-products never return, so that an uphill cycle can run, that a dose of Si or B limits itself, and that just one layer of a compound film can react in a cycle, and mixes freely. It also assumes that H and a co-reactant's own species don't crowd the precursor's, though in DFT's layers they do. Many windows rest on that, so a note gives rev-vdW-DF2's value with shared crowding where it differs. Each cycle has its own list of steps, whose choice can change a carbon-bearing precursor's growth hundreds of times, and decide whether there is any. A full layer can jam, since a step's products need their whole size in it, which can give a false lack of growth. Growth can be very sensitive to those sizes: making one residue 7% smaller cut one cycle's a hundredfold, and giving fragments that differ only in H their own sizes, in place of one, moved some onsets by over 200 K, in several functionals alike. Growth counts as the film's where it's near its composition, the precursor doesn't go on depositing with its residues, and no one foreign solid stays favoured, with over one atom a nm² of its foreign elements on the face, through all the doses (in unlimited growth, the precursor's) of the last cycle, or of most of the last ones where they swing. One usually is after some dose, so a real film may be impure. Growth doesn't count as self-limited where a longer dose of the precursor, or of a co-reactant with Al or Zn, was found to raise the deposit steeply, to several layers. All four functionals put every checked deposition from a halide, a carbonyl or RuO4 too far uphill, by about half of its enthalpy's mean size, so a lack of growth, or etching, may be false even where they agree. This model missed our pass mark against published processes (70% of each outcome right, and temperatures within 50 K, better than guessing their median and 75% in order). So did an earlier version, whose cases guided its changes. It ran at its own doses, on flat faces, and is fitted to no case, but wasn't built blind to any. Growth counted, self-limited or not, at any temperature that the paper tried, unless one foreign solid stayed favoured. The figures are rev-vdW-DF2's. Its new cases are too few for a pass. Of 6 processes that grew the metal, it grew it in 3, but all of those are just old cases with one more dose. In 6 that grew an oxide or a nitride, it grew no metal, but nothing else either. For 7 precursors, its temperatures of decomposition were a mean 219 K from the published ones (42% of the absolute temperature; +162 K with its sign), or 120 K (23%; +40 K) if their carbon can become graphite, against 85 K for guessing their median. Many of the published ones are only upper bounds, and one is disputed. On the old cases, which are no test of the changes, it grew the metal in 19 of the 24 that did (RPBE in 4, and rev-vdW-DF2 in 2 if every adsorbate crowds every other), and wrongly in 3 of the 11 that didn't. It was off by 78 K (16%; +58 K) in 18 lowest reported temperatures of growth, against 47 K for guessing, and by 267 K (50%; +255 K) in 8 of decomposition, or 126 K (24%; +37 K) with graphite, against 86 K. Temperatures outside 50 to 650 °C count as those ends, and without graphite 9 of the 15 precursors didn't decompose below 650 °C. Most of the processes that grew the metal burn the ligands of Ru, Rh or Ir, and none confirms the model's growth from a chloride, or of a silicide or an aluminide. The model also missed our pass mark on published processes for Co, Cu, Ni, Pt, W and four nitrides, with no silicide or aluminide among them. They were listed beforehand, but the model was then changed after runs on closely related cycles, and a few weren't calculated. In rev-vdW-DF2 it grew the metal in 13 of 15 that did (7 if every adsorbate crowds every other, and 4 in RPBE), though two of those were only a Cu precursor's own decomposition. The count stayed at 13 until more of nitrogen's steps were added, which made it 14, but that came after these results had been seen, so the gain is no test. It grew the metal in just 2 of 12 more that had been set aside as poorer tests. It grew a conducting nitride in 2 of 10 that did, and only from 450 °C. Of 28 that gave an oxide, another nitride or nothing, it wrongly grew the conductor in 11 (4 with that crowding), and nothing in 14. With O₂ or O₃ as the only co-reactant, all 12 processes of Co, Cu, Ni and W really gave oxides, but it gave the metal in 7. It was off by a mean 122 K (23% of the absolute temperature; +89 K with its sign) in 11 lowest reported temperatures of growth, most of all on the nitrides, against 79 K for guessing their median. In 11 temperatures of decomposition, many only bounds and none on Cu or Ni, it was off by 264 K (51%; +264 K), or 135 K (26%; +84 K) with graphite, against 66 K. Those figures count as 650 °C the 2 that didn't grow below that, and the 7 that didn't decompose (1 with graphite)."], "members": [{"member": "CoSi(100)", "note": "With shared crowding, 0 K. The precursor's own deposition leaves 75 K of rev-vdW-DF2's window if its carbon can also become graphite with no barrier. At 275 °C rev-vdW-DF2 favours solid C after Co(iPr-dad)2, by 0.93 eV an atom; and C after Si2Cl6, by 0.88 eV an atom. The model keeps such atoms on top, for another dose to remove, so a real film may be less pure, or that solid. At 275 to 325 °C in r²SCAN+rVV10 the deposit's ratio of Si to Co is over an eighth off 1, so some or all of it is another silicide or the metal, though it counts as CoSi. The precursor's carbon has no sink in the model's main runs, so any that stays shuts the face, and limits the growth by assumption. A lack of deposition by the precursor alone, or a window's upper end, is therefore no sign that it's stable. In the other limit, if its carbon can also become graphite with no barrier, which may be too easy, the precursor alone first goes on depositing at 275 °C in rev-vdW-DF2. Only bare C atoms and chains become graphite, so any other fragments can jam the face, and delay that by over 100 K. In rev-vdW-DF2 at 175 °C a dose converts or removes nearly all of the main solid in the one layer within reach, so with a deeper reach it might go on.", "rev-vdW-DF2": 125.0, "r²SCAN+rVV10": 150.0, "optB88-vdW": 100.0, "RPBE": 0.0}, {"member": "CoSi₂(110)", "note": "The precursor's carbon has no sink in the model's main runs, so any that stays shuts the face, and limits the growth by assumption. A lack of deposition by the precursor alone, or a window's upper end, is therefore no sign that it's stable. In the other limit, if its carbon can also become graphite with no barrier, which may be too easy, the precursor alone first goes on depositing at 500 °C in rev-vdW-DF2. Only bare C atoms and chains become graphite, so any other fragments can jam the face, and delay that by over 100 K.", "rev-vdW-DF2": 0.0, "r²SCAN+rVV10": 0.0, "optB88-vdW": 0.0, "RPBE": 0.0}, {"member": "CoSi₂(111)", "note": "Any metal from the precursor by itself grows at this compound face's rates, though it would soon cover the face, so such growth may be false. The precursor's carbon has no sink in the model's main runs, so any that stays shuts the face, and limits the growth by assumption. A lack of deposition by the precursor alone, or a window's upper end, is therefore no sign that it's stable. In the other limit, if its carbon can also become graphite with no barrier, which may be too easy, the precursor alone still stops up to 650 °C in rev-vdW-DF2. Other residues, or fragments that don't reach bare C, can still shut the face, so that is no sign of stability either. ", "rev-vdW-DF2": 0.0, "r²SCAN+rVV10": 0.0, "optB88-vdW": 0.0, "RPBE": 0.0}], "agreement": {"margin": 25.0, "all methods but RPBE": {"on_each_member's_sign": {"agree": 1, "disagree": 0, "too_close_to_tell": 2}, "on_each_pair's_order": {"agree": 2, "disagree": 0, "too_close_to_tell": 1}}, "all methods": {"on_each_member's_sign": {"agree": 0, "disagree": 0, "too_close_to_tell": 3}, "on_each_pair's_order": {"agree": 0, "disagree": 0, "too_close_to_tell": 3}}, "r²SCAN+rVV10 against rev-vdW-DF2": {"on_each_member's_sign": {"agree": 1, "disagree": 0, "too_close_to_tell": 2}, "on_each_pair's_order": {"agree": 2, "disagree": 0, "too_close_to_tell": 1}, "mean_difference": 8.33, "mean_absolute_difference_as_percent_of_the_mean_size": 20.0, "mean_absolute_difference_in_changes_between_members_as_percent_of_their_mean_size": 20.0}, "optB88-vdW against rev-vdW-DF2": {"on_each_member's_sign": {"agree": 1, "disagree": 0, "too_close_to_tell": 2}, "on_each_pair's_order": {"agree": 2, "disagree": 0, "too_close_to_tell": 1}, "mean_difference": -8.33, "mean_absolute_difference_as_percent_of_the_mean_size": 20.0, "mean_absolute_difference_in_changes_between_members_as_percent_of_their_mean_size": 20.0}, "RPBE against rev-vdW-DF2": {"on_each_member's_sign": {"agree": 0, "disagree": 0, "too_close_to_tell": 3}, "on_each_pair's_order": {"agree": 0, "disagree": 0, "too_close_to_tell": 3}, "mean_difference": -41.7, "mean_absolute_difference_as_percent_of_the_mean_size": 100.0, "mean_absolute_difference_in_changes_between_members_as_percent_of_their_mean_size": 100.0}}}]}